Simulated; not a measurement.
{"formula": "Sr6Al7O16F", "space_group": "I-42d", "property": "surface energy and band edges", "of": {"face": "(0 0 1)", "terminations": ["F (out of AlF), with 2 O at 0.29 Å beneath it as cut", "Al (out of AlF), with 2 O at 0.29 Å beneath it as cut"]}, "method": {"name": "r²SCAN on a slab", "program": "dft"}, "notes": ["The cut shares one plane's atoms unevenly between the two sides, and a face that ends in a whole plane can have very different values.", "The cut breaks 7.8 Sr–O (2.44 to 2.94 Å), 3.9 Al–O (1.75 to 1.77 Å) and 0.7 Sr–F (2.45 Å) bonds per nm², for the two new faces together.", "The slab's two sides differ, so its energy and stress are their means, and any pair of numbers is in the order of the terminations.", "The slab is bare and stoichiometric. A learned potential (PET-OMat) chose its cut.", "The remaining notes are on the crystal's structure and ground state.", "The gap in r²SCAN is typically 20 to 30% too narrow, by our tests."], "caution": "Some of these results are doubtful; see the notes after them.", "values": {"mean_surface_energy_J_per_m2": null, "ionisation_energy_eV": null, "electron_affinity_eV": null}, "structure": {"cell": {"a": 12.376, "c": 12.187}, "sites": [["Sr", "8c", 0, 0, 0.2993], ["Sr", "8d", 0.1057, 0.25, 0.125], ["Sr", "8d", 0.6403, 0.25, 0.125], ["Al", "4a", 0, 0, 0], ["Al", "8d", 0.3731, 0.25, 0.125], ["Al", "16e", 0.0163, 0.7301, 0.392], ["O", "16e", 0.0378, 0.2021, 0.7262], ["O", "16e", 0.048, 0.6021, 0.3373], ["O", "16e", 0.0669, 0.1907, 0.3119], ["O", "16e", 0.1474, 0.7153, 0.8309], ["F", "4b", 0, 0, 0.5]], "relaxed_in": "r²SCAN", "starting_structure": "a guess, made by putting other elements into another crystal's structure, and relaxing or resizing it with learned potentials", "slab": {"atoms": 180, "thickness_A": 18.3, "surface_cell": {"a": 12.38, "b": 12.38, "gamma": 90.0}}}, "ground_state": {"method": "r²SCAN", "program": "dft", "energy_above_hull_meV_per_atom": 1, "magnetic_order": "none"}, "notes_on_the_results": {"notes": ["As cut, the slab has an electric field inside, from a polar cut or from charge that passes between its sides, and it wasn't relaxed. Another termination of this face needn't have one. Such a field tilts a slab's levels, and makes its energy depend on its thickness. So its figures are unreliable, and none is given as a value."], "on_the_method": {"known_error": "None applies, since it gives no value."}}, "run_times": {"this_property": ["The learned potential PET-OMat, first guess at the structure, which DFT may not use (60 atoms): 20 s on 4 vCPUs (AMD EPYC).", "The learned potential PET-OMat, screening and relaxations of candidate slabs, 6 runs: from 2.7 min (at most 128 atoms, 1 face) to 12 min (at most 200 atoms, 6 faces) on 16 vCPUs, summing to 45 min.", "r²SCAN single point, 21 runs: from 31 s (120 atoms, 4 k-points, cell with vacuum) to 28 min (180 atoms, 36 k-points, cell with vacuum) on 16 vCPUs, summing to 1.9 h.", "r²SCAN single point, 5 runs (60 atoms): from 70 s (16 k-points) to 2.2 min (14 k-points) on 4 vCPUs (Intel Xeon), summing to 7.7 min.", "r²SCAN single point (300 atoms, 15 k-points, cell with vacuum): 17 min on 32 vCPUs (Intel Xeon).", "r²SCAN relaxation in a fixed cell, 5 runs (cell with vacuum): from 75 s to 3.4 min (both of those: 120 atoms, 4 k-points, 8 steps) on 16 vCPUs, summing to 11 min.", "r²SCAN single point with band energies, 2 runs (180 atoms, bands at 14 k-points, cell with vacuum): 3.5 min (4 k-points) and 14 min (25 k-points) on 16 vCPUs.", "r²SCAN single point with band energies (60 atoms, 2×2×2 k-mesh, bands at 1 k-point): 32 s on 4 vCPUs (Intel Xeon).", "HSE06 single point (60 atoms, 2×2×2 k-mesh): 25 s on 32 vCPUs (Intel Xeon).", "HSE06 single point, 2 runs (120 atoms, 4 k-points, cell with vacuum): 4.3 to 7.2 min each on 16 vCPUs.", "Together these used 63 vCPU-hours.", "These runs were for 7 cuts of its faces together."]}}